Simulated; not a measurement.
{"formula": "PbGa4S7", "space_group": "Pc", "property": "Bader charges", "method": {"name": "r²SCAN, with Bader's analysis of the density", "program": "our DFT code", "known_error": "In our tests on over 100 crystals, our DFT code's and VASP's mean charges of an element differed by 0.01 e in the median, and by about 0.3 e at most, in perchlorates, where our DFT code's match a calculation with all the electrons."}, "notes": ["A Bader charge is not an oxidation state: in a salt it's usually smaller, and in an alloy it also counts how the atoms share the space.", "Our own script averages the atoms' charges, and gives any maximum of the density on a bond between two like atoms of a non-metal or metalloid to those atoms.", "The values leave out spin–orbit coupling.", "The remaining notes are on the crystal's structure and ground state.", "The gap in r²SCAN is typically 20 to 30% too narrow, by our tests.", "With spin–orbit coupling a gap in r²SCAN is usually too narrow, so it needn't be nearer the real one than the gap without."], "values": {"mean_charges_e": {"Pb": 1.1, "Ga": 1.31, "S": -0.91}, "mean_basin_volumes_Å3": {"Pb": 30.7, "Ga": 12.4, "S": 28.9}}, "structure": {"cell": {"a": 7.33, "b": 6.406, "c": 12.494, "beta": 105.63}, "sites": [["Pb", "2a", 0, 0.1055, 0], ["Ga", "2a", 0.1672, 0.4384, 0.8065], ["Ga", "2a", 0.4182, 0.0762, 0.3125], ["Ga", "2a", 0.5339, 0.2586, 0.0445], ["Ga", "2a", 0.6702, 0.4259, 0.8049], ["S", "2a", 0.1312, 0.2263, 0.2479], ["S", "2a", 0.2542, 0.4286, 0.9964], ["S", "2a", 0.383, 0.2558, 0.7332], ["S", "2a", 0.548, 0.0759, 0.4957], ["S", "2a", 0.6421, 0.2391, 0.238], ["S", "2a", 0.7656, 0.4436, 0.995], ["S", "2a", 0.899, 0.2412, 0.758]], "relaxed_in": "r²SCAN", "starting_structure": "a guess, made by putting other elements into another crystal's structure, and relaxing or resizing it with learned potentials"}, "ground_state": {"method": "r²SCAN", "program": "our DFT code", "energy_above_hull_meV_per_atom": 0, "magnetic_order": "none"}, "run_times": {"this_property": ["Our DFT code, r²SCAN single point with Bader charges (24 atoms, 72 k-points): 37 s on 16 vCPUs (Intel Xeon)."]}}